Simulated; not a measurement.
{"formula": "SrThI6", "space_group": "C2/c", "property": "orbital make-up of the electronic states", "method": {"name": "r²SCAN+rVV10, with Löwdin's projections of the states", "program": "our DFT code", "known_error": "In our tests on 61 crystals, our DFT code and VASP agreed within 0.05 eV on a centre and 1 point on a share nine times in ten, but another choice of orbitals often changes a share by 10 to 60% of itself, and typically moves a centre by 0.1 eV, or by 0.3 for an early metal's d and 0.7 for a metal's p."}, "notes": ["Our DFT code projects the states on free atoms' orbitals, made orthogonal by Löwdin's method, and our own script averages over energy, so counts and shares are approximate.", "A shell's centre is the mean energy of the middle 80% of its filled states, over all its element's atoms, and its marks are the means around their 10% and 90% points. Its count includes its share of the bonds, so a formally empty shell has one too.", "Energies are from the valence-band top, and states are counted down to −12 eV, or −17 for Th 6d and I 5p. A shell may have gaps between its marks, so its centre is a mean and needn't be a level. Weight in a distant band can pull a mark far out, and the centre too.", "The shares of the highest filled and the lowest empty state are means over any states that are degenerate with them. Those within 0.3 eV can differ, since a flatter band nearby can outweigh that state.", "In reality the 5f states of Th are much changed by spin–orbit coupling and by correlation, which are left out, so their figures are only a rough guide.", "The rest of the states lies in shells that aren't named, such as most elements' outer s, or in no orbital, as between the atoms. Most metals' empty p shells aren't projected on, so their neighbours' counts and shares take in part of that weight.", "The empty d shell of Sr is projected on for the shares, and not for the counts.", "The d shells of Sr and Th are wide enough to take in part of the neighbours' states, so their weight in the filled states can be too high.", "The f shell of Th is empty in the free atom, so its count is mixed in from other states, and its weight in the filled states depends much on the projection.", "r²SCAN puts the empty f levels of Th too low, so their share of the lowest empty states can be too high.", "These states are calculated without spin–orbit coupling, which would split I 5p, Th 5f and Th 6d.", "The remaining notes are on the crystal's structure and ground state.", "The gap of a halide in r²SCAN+rVV10 is typically 25 to 35% too narrow, by our tests.", "With spin–orbit coupling a gap in r²SCAN+rVV10 is usually too narrow, so it needn't be nearer the real one than the gap without."], "values": {"filled_shells": {"Th 6d": {"electrons_per_atom": 2.3, "centre_eV": null, "lower_mark_eV": null, "upper_mark_eV": -1.1}, "Th 5f": {"electrons_per_atom": 0.6, "centre_eV": -0.74, "lower_mark_eV": -2.6, "upper_mark_eV": -0.3}, "I 5p": {"electrons_per_atom": 5.4, "centre_eV": -1.14, "lower_mark_eV": -2.2, "upper_mark_eV": -0.3}}, "shares_within_0.3_eV_of_the_valence_band_top_percent": {"I 5p": 95, "Th 5f": 2, "Sr 4d": 1, "Th 6d": 1, "the rest": 1}, "shares_within_0.3_eV_of_the_conduction_band_bottom_percent": {"Th 5f": 81, "Th 6d": 8, "I 5p": 4, "Sr 4d": 4, "the rest": 3}, "shares_of_the_highest_filled_state_percent": {"I 5p": 95, "Th 5f": 3, "Sr 4d": 1, "Th 6d": 1}, "shares_of_the_lowest_empty_state_percent": {"Th 6d": 53, "Sr 4d": 15, "Th 5f": 14, "I 5p": 10, "the rest": 7}}, "structure": {"cell": {"a": 7.92, "b": 13.636, "c": 14.251, "beta": 100.74}, "sites": [["Sr", "4e", 0, 0.0825, 0.25], ["Th", "4e", 0, 0.4164, 0.25], ["I", "8f", 0.1181, 0.259, 0.1212], ["I", "8f", 0.1127, 0.4221, 0.6243], ["I", "8f", 0.1407, 0.086, 0.6213]], "relaxed_in": "r²SCAN+rVV10", "starting_structure": "a guess, made by putting other elements into another crystal's structure, and relaxing or resizing it with learned potentials"}, "ground_state": {"method": "r²SCAN+rVV10", "program": "our DFT code", "energy_above_hull_meV_per_atom": 21, "magnetic_order": "none"}, "notes_on_the_results": {"notes": ["Part of Th 6d lies far down, among the s bands, which pull its lower mark down to −10.5 eV, and can pull its centre too, which comes out at −2.57 eV, so neither is given as a value."]}, "run_times": {"this_property": ["Our DFT code, r²SCAN+rVV10 single point with density of states, 2 runs (16 atoms, 48 k-points, 256-point k-mesh for the density of states): 2.1 to 2.6 min each on 16 vCPUs (Intel Xeon).", "Of these, the runs added for the analysis of the shells (methods run: r²SCAN+rVV10) used 33 vCPU-minutes.", "Of these, the runs added for the analysis of the band edges (methods run: r²SCAN+rVV10) used 42 vCPU-minutes.", "A calculation may also rest on runs that weren't added for it."]}}